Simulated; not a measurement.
{"series": "Paramagnetic defects on a site of Zr in Hf₀.₅Zr₀.₅O₂ in hafnia's polar orthorhombic form, with Hf and Zr in alternate (001) planes, at the charge 0", "what_changes": "what is there (a small v is a vacancy)", "about": "These values are gathered from the members' own records, and the series may have further members that aren't given here. A pair of members is compared in the methods that have both. The methods disagree on it if two put it in opposite orders, each by more than any stated margin, and it's otherwise too close to tell if one is within that margin. Signs are counted likewise. A percentage is null where the mean size is within the margin. Agreement between methods doesn't show that they're right.", "quantities": [{"quantity": "the principal hyperfine coupling of ¹⁷⁷Hf, for the shell and along the axis where it's largest in HSE06, in MHz", "methods_and_checks": ["These are calculated by DFT in VASP, in HSE06, a dielectric-dependent PBE0, r²SCAN and PBEsol, all at HSE06's static structure, with no spin–orbit coupling. Even in the hybrids, a small isotropic part can be off by tens of per cent or more for that reason, as each record's tests on radicals show. Each cell has one k-point. For the same spin density a coupling goes as 1/S. Against measured couplings, HSE06's median error in size was 7% for nuclei other than transition-metal guests' own, which passed our check, and 39% for those, which missed it: d³ and d⁵ ions were too small, and the d⁷ and d⁸ ions of Co, Ni and Cu too large."], "members": [{"member": "Al_Zr, S = 1/2", "note": "a small coupling of Zr is rough; perhaps not the lowest state", "HSE06": -10.1, "DD-PBE0": -9.57, "r²SCAN": -9.89, "PBEsol": -8.3}, {"member": "La_Zr, S = 1/2", "note": "a small coupling of Zr is rough; perhaps not the lowest state", "HSE06": -26.7, "DD-PBE0": -25.1, "r²SCAN": -22.7, "PBEsol": -17.9}, {"member": "Y_Zr, S = 1/2", "note": "a small coupling of Zr is rough; perhaps not the lowest state", "HSE06": -22.0, "DD-PBE0": -21.0, "r²SCAN": -20.2, "PBEsol": -15.6}], "agreement": {"margin": 1.0, "all methods": {"on_each_member's_sign": {"agree": 3, "disagree": 0}, "on_each_pair's_order": {"agree": 3, "disagree": 0}}, "DD-PBE0 against HSE06": {"on_each_member's_sign": {"agree": 3, "disagree": 0}, "on_each_pair's_order": {"agree": 3, "disagree": 0}, "mean_difference": 1.04, "mean_absolute_difference_as_percent_of_the_mean_size": 5.3, "mean_absolute_difference_in_changes_between_members_as_percent_of_their_mean_size": 6.4}, "r²SCAN against HSE06": {"on_each_member's_sign": {"agree": 3, "disagree": 0}, "on_each_pair's_order": {"agree": 3, "disagree": 0}, "mean_difference": 2.0, "mean_absolute_difference_as_percent_of_the_mean_size": 10.2, "mean_absolute_difference_in_changes_between_members_as_percent_of_their_mean_size": 22.8}, "PBEsol against HSE06": {"on_each_member's_sign": {"agree": 3, "disagree": 0}, "on_each_pair's_order": {"agree": 3, "disagree": 0}, "mean_difference": 5.67, "mean_absolute_difference_as_percent_of_the_mean_size": 28.9, "mean_absolute_difference_in_changes_between_members_as_percent_of_their_mean_size": 42.2}}}, {"quantity": "the principal hyperfine coupling of ¹⁷O, for the shell and along the axis where it's largest in HSE06, in MHz", "methods_and_checks": ["These are calculated by DFT in VASP, in HSE06, a dielectric-dependent PBE0, r²SCAN and PBEsol, all at HSE06's static structure, with no spin–orbit coupling. Even in the hybrids, a small isotropic part can be off by tens of per cent or more for that reason, as each record's tests on radicals show. Each cell has one k-point. For the same spin density a coupling goes as 1/S. Against measured couplings, HSE06's median error in size was 7% for nuclei other than transition-metal guests' own, which passed our check, and 39% for those, which missed it: d³ and d⁵ ions were too small, and the d⁷ and d⁸ ions of Co, Ni and Cu too large."], "members": [{"member": "Al_Zr, S = 1/2", "note": "a small coupling of Zr is rough; perhaps not the lowest state", "HSE06": -299.0, "DD-PBE0": -288.0, "r²SCAN": -323.0, "PBEsol": -213.0}, {"member": "La_Zr, S = 1/2", "note": "a small coupling of Zr is rough; perhaps not the lowest state", "HSE06": -234.0, "DD-PBE0": -225.0, "r²SCAN": -246.0, "PBEsol": -178.0}, {"member": "Y_Zr, S = 1/2", "note": "a small coupling of Zr is rough; perhaps not the lowest state", "HSE06": -254.0, "DD-PBE0": -241.0, "r²SCAN": -253.0, "PBEsol": -164.0}], "agreement": {"margin": 1.0, "all methods": {"on_each_member's_sign": {"agree": 3, "disagree": 0}, "on_each_pair's_order": {"agree": 2, "disagree": 1}}, "DD-PBE0 against HSE06": {"on_each_member's_sign": {"agree": 3, "disagree": 0}, "on_each_pair's_order": {"agree": 3, "disagree": 0}, "mean_difference": 11.0, "mean_absolute_difference_as_percent_of_the_mean_size": 4.2, "mean_absolute_difference_in_changes_between_members_as_percent_of_their_mean_size": 6.2}, "r²SCAN against HSE06": {"on_each_member's_sign": {"agree": 3, "disagree": 0}, "on_each_pair's_order": {"agree": 3, "disagree": 0}, "mean_difference": -11.7, "mean_absolute_difference_as_percent_of_the_mean_size": 4.7, "mean_absolute_difference_in_changes_between_members_as_percent_of_their_mean_size": 38.5}, "PBEsol against HSE06": {"on_each_member's_sign": {"agree": 3, "disagree": 0}, "on_each_pair's_order": {"agree": 2, "disagree": 1}, "mean_difference": 77.3, "mean_absolute_difference_as_percent_of_the_mean_size": 29.5, "mean_absolute_difference_in_changes_between_members_as_percent_of_their_mean_size": 52.3}}}, {"quantity": "the principal hyperfine coupling of ⁹¹Zr, for the shell and along the axis where it's largest in HSE06, in MHz", "methods_and_checks": ["These are calculated by DFT in VASP, in HSE06, a dielectric-dependent PBE0, r²SCAN and PBEsol, all at HSE06's static structure, with no spin–orbit coupling. Even in the hybrids, a small isotropic part can be off by tens of per cent or more for that reason, as each record's tests on radicals show. Each cell has one k-point. For the same spin density a coupling goes as 1/S. Against measured couplings, HSE06's median error in size was 7% for nuclei other than transition-metal guests' own, which passed our check, and 39% for those, which missed it: d³ and d⁵ ions were too small, and the d⁷ and d⁸ ions of Co, Ni and Cu too large."], "members": [{"member": "Al_Zr, S = 1/2", "note": "a small coupling of Zr is rough; perhaps not the lowest state", "HSE06": 5.76, "DD-PBE0": 5.33, "r²SCAN": 5.82, "PBEsol": 6.34}, {"member": "La_Zr, S = 1/2", "note": "a small coupling of Zr is rough; perhaps not the lowest state", "HSE06": 17.1, "DD-PBE0": 16.3, "r²SCAN": 14.2, "PBEsol": 12.2}, {"member": "Y_Zr, S = 1/2", "note": "a small coupling of Zr is rough; perhaps not the lowest state", "HSE06": 3.43, "DD-PBE0": 2.94, "r²SCAN": 2.92, "PBEsol": 2.67}], "agreement": {"margin": 1.0, "all methods": {"on_each_member's_sign": {"agree": 3, "disagree": 0}, "on_each_pair's_order": {"agree": 3, "disagree": 0}}, "DD-PBE0 against HSE06": {"on_each_member's_sign": {"agree": 3, "disagree": 0}, "on_each_pair's_order": {"agree": 3, "disagree": 0}, "mean_difference": -0.573, "mean_absolute_difference_as_percent_of_the_mean_size": 6.5, "mean_absolute_difference_in_changes_between_members_as_percent_of_their_mean_size": 2.7}, "r²SCAN against HSE06": {"on_each_member's_sign": {"agree": 3, "disagree": 0}, "on_each_pair's_order": {"agree": 3, "disagree": 0}, "mean_difference": -1.12, "mean_absolute_difference_as_percent_of_the_mean_size": 13.2, "mean_absolute_difference_in_changes_between_members_as_percent_of_their_mean_size": 21.7}, "PBEsol against HSE06": {"on_each_member's_sign": {"agree": 3, "disagree": 0}, "on_each_pair's_order": {"agree": 3, "disagree": 0}, "mean_difference": -1.69, "mean_absolute_difference_as_percent_of_the_mean_size": 23.7, "mean_absolute_difference_in_changes_between_members_as_percent_of_their_mean_size": 40.1}}}]}